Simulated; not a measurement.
{"property": "cleavage with guests", "host": "CoSi2", "host_structure": "fluorite-type", "plane": "(1 1 1)", "guest": "Ta on Co sites", "coverage": "2.05 per nm², which is 1 in 4 of the plane's own cells", "series": ["The cleavage of fluorite-type CoSi2 on (1 1 1), with guests on Co sites, 1 in 4 cells", "The cleavage of fluorite-type CoSi2 on (1 1 1), with Ta on Co sites"], "definition": "The guests lie in an ordered sheet at the cut. The work of separation is the energy to part the crystal at a cut, per unit area, and so is the sum of the two new faces' energies. The rigid one moves the two sides apart with no atom relaxed, and the traction is its slope with the opening. The relaxed work's change for each guest is the guest's energy on the new face less that in the crystal, which is the segregation energy in Rice and Wang's theory of embrittlement. A negative one weakens the crystal. The number of guests is fixed, as in a fast fracture, and every cell is neutral. The relaxed work takes them from their lowest form in the crystal to their lowest on a face, and the rigid one parts the crystal as it has relaxed around them. The rigid values are those of one cut. The cut one layer further along, or one that leaves the guests on the other half, can be weaker. Other defects of the same atoms in the crystal, such as an interstitial guest beside a vacancy, weren't searched, and may be lower. The z axis is the plane's normal, so a slab's upper face is (1 1 1).", "method": "r²SCAN in VASP 6.6.1 (a patched build), on 48 sites that are 12.3 Å thick, in a cell of 7.51 × 7.51 Å at 60°, with about 12.5 Å of vacuum once they're apart. The learned potential PET-MAD ranked the plane's cuts, of which r²SCAN's lowest was taken, and searched the clean faces for a reconstruction in this cell. It then relaxed the guest from the faces' outermost Co sites, and from each sort of Co site in the crystal, in 22 relaxations. r²SCAN relaxed the lowest forms, and every value and structure here is DFT's. In the crystal the plane's lattice was held, and the cell's lean and height relaxed on the coarser mesh, so the traction at no opening isn't quite zero. The search held that lean, so it may have missed a lower form that needs a slide. Moments were tried with the guest in the crystal and on a face. In the guest's relaxations, the host's own atoms were given moments only on a face whose clean form has some. Proposed forms in which a layer peels off were left out, since in a metastable crystal they begin another phase. So were clean faces on which the search's heat or hard shakes had put an atom on another element's site, or sunk one metal below another, which takes diffusion. The slab's middle, with 16 of its atoms, was held as in the crystal. The rest was relaxed on 12 k-points, and the energy is on 36 k-points, with Methfessel–Paxton smearing of 0.2 eV and, where its faces differ, a dipole correction. A relaxation had that only if the slab has a gap and its two vacuum levels differ by over 1 eV. The closed cell has the same points in the plane, and its cut was opened by lengthening its third vector, with fewer points along that as it opens, which can move the curve's tail by up to 3% of the work. All values are from plane waves to 600 eV and the PAW datasets Co_sv_GW, Si and Ta_sv_GW. Stresses were corrected for the basis's Pulay stress. Moments, parallel on each face, were tried on any d elements among the atoms that lose bonds. A magnetic state is given if it's over 4 meV lower, so where moments are just setting in, a traction can be too high by a few per cent of the peak. PBEsol, RPBE and r²SCAN+rVV10 repeated the key energies, and the traction at r²SCAN's peak, as single points on its structures, strained to their own lattices, but for r²SCAN+rVV10, which is on r²SCAN's. The other functionals had the starting moments of r²SCAN's magnetic states, and tried no others. Bader's charges are from critic2. Neighbours are listed out to 2.81 Å, or to 1.22 times the nearest one's distance if that is more, and gaps are those on the k-mesh. There is no spin–orbit coupling, zero-point motion or temperature.", "known_errors": "Values of this sort haven't been checked against measurements. In a few tests, a finer k-mesh, a thicker slab or single points in a second code, our DFT code, moved a guest's change in the relaxed work by about 0.01 eV, or under 1% of its cell's work. A harder search of 9 random cases moved none by over 0.01 eV. Those forms are included, but a face, or a guest on a site, may have a lower one too. The changes in the rigid work and the traction depend far more on the guest's form, and on how it lies to the cut: with N in AlN, two equally low forms give the first as 0.0 and −1.0 eV. ", "agreement_on_that_change": "The methods agree on the sign. They span 0.24 eV, or 23% of their mean size.", "change_in_the_rigid_work_eV_per_guest": {"r2SCAN": -0.44, "PBEsol": -0.34, "RPBE": -0.29, "r2SCAN+rVV10": -0.42}, "change_in_the_peak_traction_percent": {"r2SCAN": -4.5, "PBEsol": -2.6, "RPBE": -2.1, "r2SCAN+rVV10": -4.6}, "agreement_on_the_traction's_change": "The methods agree on the sign. They span 2.5 percentage points, or 72% of their mean size.", "relaxed_work_of_separation_J_per_m2": {"with_guests": {"r2SCAN": 2.99, "PBEsol": 3.09, "RPBE": 2.34, "r2SCAN+rVV10": 3.47}, "clean": {"r2SCAN": 3.36, "PBEsol": 3.42, "RPBE": 2.63, "r2SCAN+rVV10": 3.84}}, "peak_traction_GPa": {"with_guests": {"r2SCAN": 29.4, "PBEsol": 28.4, "RPBE": 24.6, "r2SCAN+rVV10": 30.4}, "clean": {"r2SCAN": 30.7, "PBEsol": 29.2, "RPBE": 25.2, "r2SCAN+rVV10": 31.8}}, "cut": {"bonds_broken_in_the_cell": "8 Co–Si of 2.30 Å, 12 Si–Si of 2.66 Å", "outermost_atoms": "4 Si on both faces", "gap_between_its_atomic_planes_ang": 1.53}, "perfect_crystal_r2SCAN": {"space_group": "Fm-3m (225)", "conventional_cell_to_which_the_indices_refer": {"a_ang": 5.313}, "atoms": [{"element": "Si", "neighbours_ang": "4 Co at 2.300, 6 Si at 2.656", "bader_charge_e": 0.61}, {"element": "Co", "neighbours_ang": "8 Si at 2.300", "bader_charge_e": -1.22}]}, "guest_in_the_crystal_r2SCAN": {"distance_from_the_cut's_middle_ang": 1.3, "neighbours_ang": "1 Si at 2.463, 1 Si at 2.496, 1 Si at 2.513, 1 Si at 2.569, 1 Si at 2.581, 2 Si at 2.599, 1 Si at 2.671", "bader_charge_e": 0.8, "expansion_along_the_normal_ang": 0.15, "slide_of_the_two_halves_past_each_other_ang": 0.22, "starts_on_the_coarser_mesh": [{"start": "one of the search's", "energy_eV": 1.16, "distance_from_the_cut's_middle_ang": 1.66, "neighbours_ang": "6 Si at 2.550, 2 Si at 2.575"}, {"start": "one of the search's", "ended": "as the one given"}], "structure": {"cell_ang": [[7.513, 0.0, 0.0], [3.757, 6.507, 0.0], [-3.97, -2.145, 12.424]], "atoms_ang": ["Si -0.294 0.093 1.136", "Co 1.667 1.156 1.397", "Si -1.987 -1.124 2.408", "Si 1.749 1.124 3.827", "Co 3.612 2.213 4.605", "Si -0.086 0.012 5.431", "Si 3.635 2.196 6.927", "Co 5.462 3.349 7.695", "Si 1.832 0.977 8.505", "Si 5.354 3.470 9.979", "Si 3.661 2.151 11.636", "Si 1.851 3.378 0.750", "Co 3.758 4.407 1.410", "Si -0.164 2.196 2.434", "Si 3.685 4.370 3.826", "Co 5.553 5.472 4.595", "Si 1.757 3.249 5.479", "Si 5.576 5.484 6.901", "Co 7.495 6.548 7.700", "Si 3.565 4.356 8.504", "Si 7.705 6.611 9.957", "Co 9.492 7.924 10.805", "Si 5.233 5.252 11.869", "Si 3.589 -0.017 0.827", "Co 5.365 1.087 1.758", "Si 1.831 -1.047 2.322", "Si 5.522 1.094 4.005", "Co 7.405 2.189 4.685", "Si 3.672 0.026 5.404", "Si 7.365 2.200 6.964", "Co 9.242 3.188 7.817", "Si 5.593 1.197 8.466", "Si 9.358 2.883 10.049", "Co 10.875 4.328 10.888", "Si 7.737 1.850 11.601", "Si 5.650 3.147 0.851", "Co 7.455 4.316 1.540", "Si 3.542 2.250 2.319", "Si 7.417 4.348 3.894", "Co 9.321 5.394 4.673", "Si 5.512 3.298 5.398", "Si 9.307 5.379 6.965", "Co 11.176 6.512 7.740", "Si 7.370 4.384 8.487", "Si 11.224 6.474 10.008", "Co 13.276 7.193 10.891", "Si 9.423 5.853 11.616", "Ta 7.514 4.312 11.154"]}}, "guest_on_a_face_r2SCAN": {"face": "upper", "height_over_the_host's_outermost_atom_ang": -0.44, "neighbours_ang": "3 Si at 2.555, 3 Si at 2.589, 1 Si at 2.652", "bader_charge_e": 0.96, "work_function_eV": {"upper_face": 4.84, "lower_face": 5.24}, "starts_on_the_coarser_mesh": [{"start": "one of the search's", "ended": "as the one given"}], "structure": {"cell_ang": [[7.513, 0.0, 0.0], [3.757, 6.507, 0.0], [0.0, 0.0, 23.2]], "atoms_ang": ["Si 0.001 -0.001 6.366", "Co 1.879 1.085 7.022", "Si -1.877 -1.085 7.785", "Si 1.878 1.085 9.317", "Co 3.758 2.168 10.084", "Si 0.001 -0.001 10.851", "Si 3.758 2.168 12.385", "Co 5.636 3.253 13.151", "Si 1.834 1.131 13.870", "Si 5.719 2.938 15.405", "Si 3.758 2.168 16.800", "Si 1.878 3.252 6.372", "Co 3.758 4.337 7.022", "Si 0.001 2.168 7.785", "Si 3.759 4.338 9.317", "Co 5.636 5.422 10.084", "Si 1.879 3.253 10.851", "Si 5.636 5.422 12.385", "Co 7.514 6.506 13.151", "Si 3.821 4.353 13.870", "Si 7.200 6.591 15.405", "Co 9.188 7.207 16.186", "Si 5.555 5.917 17.080", "Si 3.759 -0.001 6.372", "Co 5.635 1.083 7.022", "Si 1.879 -1.085 7.785", "Si 5.636 1.082 9.317", "Co 7.514 2.168 10.084", "Si 3.758 -0.001 10.851", "Si 7.514 2.168 12.385", "Co 9.393 3.253 13.151", "Si 5.618 1.021 13.870", "Si 9.624 3.483 15.405", "Co 11.705 4.352 16.186", "Si 7.126 1.851 17.080", "Si 5.635 3.254 6.372", "Co 7.514 4.337 7.028", "Si 3.758 2.168 7.784", "Si 7.514 4.337 9.322", "Co 9.393 5.422 10.084", "Si 5.636 3.253 10.851", "Si 9.393 5.422 12.385", "Co 11.271 6.506 13.151", "Si 7.514 4.337 13.986", "Si 11.271 6.506 15.430", "Co 12.920 7.960 16.186", "Si 9.861 5.244 17.080", "Ta 7.514 4.337 16.638"]}}, "clean_slab_r2SCAN": {"work_function_eV": 5.18, "largest_move_from_the_crystal's_sites_ang": 0.13}, "rigid_opening_with_guests_r2SCAN": {"columns": ["opening_ang", "energy_J_per_m2", "traction_GPa"], "rows": ["0 | 0.0 | 0.06", "0.25 | 0.381 | 25.4", "0.45 | 0.943 | 29.4", "0.65 | 1.506 | 26.5", "0.9 | 2.092 | 20.2", "1.4 | 2.791 | 8.62", "2.2 | 3.154 | 2.38", "apart | 3.338 | –"]}, "rigid_opening_clean_r2SCAN": {"columns": ["opening_ang", "energy_J_per_m2", "traction_GPa"], "rows": ["0 | 0.0 | 0.26", "0.25 | 0.413 | 27.4", "0.45 | 1.008 | 30.7", "0.65 | 1.592 | 27.8", "0.9 | 2.206 | 21.7", "1.4 | 2.965 | 8.74", "2.2 | 3.303 | 2.13", "apart | 3.483 | –"]}, "run_times": ["r²SCAN relaxation of the crystal, in VASP (3 atoms): 308 s on 16 vCPUs (AMD EPYC).", "a search of cuts and their faces on the learned potential PET-MAD (12 atoms): 137 s on 16 vCPUs (AMD EPYC).", "r²SCAN relaxation of a slab, in VASP (12 atoms): 351 s on 16 vCPUs (AMD EPYC).", "r²SCAN trial of moments, in VASP (12 atoms): 298 s on 16 vCPUs (AMD EPYC).", "r²SCAN relaxation of a slab, from a shake, in VASP (12 atoms): 1,042 s on 16 vCPUs (AMD EPYC).", "a search of faces in a wider cell on the learned potential PET-MAD (48 atoms): 254 s on 16 vCPUs (Intel Xeon).", "r²SCAN relaxation of a slab, in VASP, 2 runs (48 atoms): 538 to 2,417 s each on 32 vCPUs (AMD EPYC, Intel Xeon).", "r²SCAN trial of moments, in VASP, 3 runs (48 atoms): 951 to 2,327 s each on 32 vCPUs (AMD EPYC).", "r²SCAN relaxation of a slab, from a shake, in VASP (48 atoms): 2,928 s on 32 vCPUs (AMD EPYC).", "a search of a guest's sites on the learned potential PET-MAD (48 atoms): 188 s on 16 vCPUs (AMD EPYC).", "r²SCAN single point of the closed cell, in VASP, 3 runs (48 atoms): 535 to 2,859 s each on 32 vCPUs (AMD EPYC, Intel Xeon).", "r²SCAN single point of a slab, in VASP, 4 runs (48 atoms): 1,134 to 7,319 s each on 32 vCPUs (AMD EPYC).", "r²SCAN single point of a partly opened cut, in VASP, 12 runs (48 atoms): 600 to 4,645 s each on 32 vCPUs (AMD EPYC, Intel Xeon).", "PBEsol relaxation of the crystal, in VASP (3 atoms): 21 s on 16 vCPUs (AMD EPYC).", "PBEsol single point of the closed cell, in VASP, 2 runs (48 atoms): 426 to 1,613 s each on 32 vCPUs (AMD EPYC).", "PBEsol single point of a slab, in VASP, 4 runs (48 atoms): 687 to 2,430 s each on 32 vCPUs (AMD EPYC, Intel Xeon).", "PBEsol single point of a partly opened cut, in VASP, 2 runs (48 atoms): 433 to 2,655 s each on 32 vCPUs (AMD EPYC).", "RPBE relaxation of the crystal, in VASP (3 atoms): 29 s on 16 vCPUs (AMD EPYC).", "RPBE single point of the closed cell, in VASP, 2 runs (48 atoms): 679 to 2,672 s each on 32 vCPUs (AMD EPYC).", "RPBE single point of a slab, in VASP, 4 runs (48 atoms): 578 to 1,641 s each on 32 vCPUs (AMD EPYC).", "RPBE single point of a partly opened cut, in VASP, 2 runs (48 atoms): 501 to 3,850 s each on 32 vCPUs (AMD EPYC).", "r²SCAN+rVV10 single point of the closed cell, in VASP, 2 runs (48 atoms): 1,139 to 2,220 s each on 32 vCPUs (AMD EPYC).", "r²SCAN+rVV10 single point of a slab, in VASP, 4 runs (48 atoms): 1,374 to 6,387 s each on 32 vCPUs (AMD EPYC, Intel Xeon).", "r²SCAN+rVV10 single point of a partly opened cut, in VASP, 2 runs (48 atoms): 1,111 to 4,112 s each on 32 vCPUs (AMD EPYC, Intel Xeon).", "r²SCAN relaxation of the crystal with its guest, in VASP, 2 runs (48 atoms): 2,028 to 3,225 s each on 32 vCPUs (AMD EPYC, Intel Xeon)."]}